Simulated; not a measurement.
{"material": "Fd-3m Bi₂Ir₂O₇(100) on I-42d SiO₂(100)", "family": "metals on semiconductors and insulators", "design": {"substrate": "SiO2 I-42d", "film": "Bi2Ir2O7", "fit": 1}, "method": "One abrupt interface between two stoichiometric slabs in vacuum, at 0 K, with the film strained to the substrate. Indices are on the axes of each space group's standard setting. Each crystal was relaxed beforehand in r²SCAN+rVV10 in VASP. The learned potential PET-MAD ranked its faces and endings, and with D3 chose the arrangement, and but for magnetic metals and some other magnets set the film's thinning and inner displacements and each slab's far face, which DFT holds as they are. r²SCAN+rVV10 in our DFT code (PAW, 480 eV, dipole correction) relaxed up to 6 Å on each side of the interface, and the same atoms of each slab alone, for up to three pairs of endings. The values are those of the pair with the highest work of separation less the cost of its two cuts, which is the potential's less what the bare slabs gain in DFT. Band edges are those of the unstrained bulk crystals in HSE06, plus any spin–orbit shift from r²SCAN in VASP, lined up by the atoms' potentials in each slab's middle, and followed to the interface along any field there.", "check_against_measurements": {"summary": "The barriers were compared with published measurements on 249 pairs, whatever face was measured and with a pair's two barriers related by its measured gap, and were 0.45 eV off for electrons and 0.53 for holes (root mean square), with the largest misses on wide gaps. Their differences between two substrates under one metal beat predicting none, though for electrons only narrowly without the gaps of over 5 eV, but those between two metals on one substrate didn't: they were 0.44 eV off against 0.38, though 70% of those measured at 0.2 eV or more had the right sign. The works were compared with those of 62 pairs, mostly from liquid drops on ceramics or glass and then raised by 28% (the median by which the solid metals' calculated surface energies exceed their liquids' measured surface tensions), and were 0.76 J/m² too high on average, most of all on nitrides, SiC and diamond, and their differences were worse than predicting none (1.04 against 0.54 J/m²). The dipole is unchecked. Where two metals' barriers were calculated to differ by 0.65 eV or more, the measured difference was typically a third of that, so a ranking of metals is the calculation's, and may not hold in real contacts. The 25 electron barriers that were calculated at 0.6 eV or less, with 1.5 eV or more for holes, were 0.5 eV too low on average. About a fifth of the library was added after this comparison: most of its magnets, ordered alloys and semimetals, every crystal of over 24 atoms, and those with Pr, Nd or a noble gas. Eleven electron barriers with those metals, seven of them Cr's, were then 0.77 eV off, or 0.43 without Cr on BN, which was 2.2 eV too low. Three more were stopped unfinished.", "properties": {"electron barrier": {"bar": "missed, with an error in a change of substrate of 0.63 eV, against a bar of 0.40 and 1.31 for predicting no change", "least_change_taken_as_resolved": "0.65 eV"}, "hole barrier": {"bar": "missed, with an error in a change of substrate of 0.80 eV, against a bar of 0.40 and 1.71 for predicting no change", "least_change_taken_as_resolved": "0.8 eV"}}, "failed": {"a barrier's change between two metals on one substrate": "an error of 0.44 eV, against a bar of 0.40 and 0.38 for predicting no change", "work of separation": "an error in a change of 1.04 J/m², against a bar of 0.45 and 0.54 for predicting no change"}}, "known_limit": "Against measurements of liquid metals on crystals with a gap, this method's works of separation did worse than predicting no change. They are those of ideal, clean faces, and can be many times the measured ones, above all on diamond, SiC and nitrides. Our DFT code often warns that a k-mesh, which is shifted off Γ, lacks the crystal's symmetry. For 107 bulk crystals with that warning, the HSE06 gaps were within 0.1 eV of VASP's. Its effect on the slabs is untested.", "warnings": ["Nothing tests how far the two crystals would react in time, or whether this interface could be grown. Other faces, endings or oxygen contents can give very different values."], "caution": "Some of these results are doubtful; see the notes after them.", "substrate": {"formula": "SiO2", "space_group": "I-42d", "lattice_lengths_A": [4.886, 4.886, 7.298], "face": "(100)", "cells_in_the_ending": 1, "outer_planes_before_relaxing": "O, O at 0.7 Å, Si₂ at 1.2 Å, O at 1.7 Å (the cut goes through a plane of O₂, and leaves it partly filled, with O)", "on_the_relaxed_bare_face": "each element's outermost atom lies at a depth of 0.0 Å for O and 1.1 Å for Si", "hse06_gap_eV": 7.83, "r2scan_rvv10_gap_without_spin_orbit_coupling_eV": 6.53, "spin_orbit_coupling_included": false, "bare_ionisation_energy_eV": 9.82, "bare_electron_affinity_eV": 2.0}, "film": {"formula": "Bi2Ir2O7", "space_group": "Fd-3m", "lattice_lengths_A": [10.308, 10.308, 10.308], "face": "(100)", "cells_in_the_ending": 1, "outer_planes_before_relaxing": "BiIr, O at 0.8 Å, O₅ at 1.3 Å, O at 1.7 Å (the cut goes through a plane of Bi₂Ir₂, and leaves it partly filled, with BiIr)", "on_the_relaxed_bare_face": "each element's outermost atom lies at a depth of 0.0 Å for Bi, 0.3 Å for Ir and 0.6 Å for O", "note": "The lattice lengths are the unstrained crystal's, and the bare levels the strained film's.", "bare_work_function_eV": 4.34}, "fit": "2 cells of Bi₂Ir₂O₇(100) on 3 of SiO₂(100), with [011] along [001], in 107.0 Å² and 254 atoms; the film is strained by +0.5% and +0.1% in the plane and −0.3% along its normal", "values": {"electron_barrier_eV": 3.58, "hole_barrier_eV": 4.25, "work_of_separation_J_per_m2": 0.61, "shortest_distance_across_A": 1.59, "interface_dipole_eV": -1.23}, "standard_errors": {}, "definitions": {"electron_barrier_eV": "The substrate's conduction edge less the Fermi level.", "hole_barrier_eV": "The Fermi level less the substrate's valence edge.", "work_of_separation_J_per_m2": "The energy to part the interface into two relaxed slabs, with the film still strained.", "shortest_distance_across_A": "The shortest distance between an atom of the substrate and one of the film.", "interface_dipole_eV": "How far joining raises the film's levels against the substrate's, from where a common vacuum level puts them."}, "search": ["the learned potential PET-MAD, with D3's dispersion, relaxed 32 placings, and has a work of separation of 0.77 J/m² for this one", "SiO₂ ends, before relaxing and in one cell of its face, in O, O at 0.7 Å, Si₂ at 1.2 Å, O at 1.7 Å (the cut goes through a plane of O₂, and leaves it partly filled, with O)", "Bi₂Ir₂O₇ ends, before relaxing and in one cell of its face, in BiIr, O at 0.8 Å, O₅ at 1.3 Å, O at 1.7 Å (the cut goes through a plane of Bi₂Ir₂, and leaves it partly filled, with BiIr)"], "other_endings": [], "bonding": "shortest distance across 1.59 Å (O–Si, the film's atom first); contacts within 1.17 times their covalent radii and 0.7 Å of both atoms' shortest: O–Si 0.9 per nm² at 1.59 Å, Ir–O 3.7 per nm² at 2.03–2.31 Å, Bi–O 0.9 per nm² at 2.08 Å, Ir–Si 2.8 per nm² at 2.37–2.56 Å", "structure": {"cell_A": [[0.0, 7.298, 0.0], [-14.657, 0.0, 0.0], [0.0, 0.0, 46.08]], "symbols": "O O Si Si O O O O Si Si O O O O Si Si O O O O Si Si O O O O Si Si O O O O Si Si O O O O Si Si O O O O Si Si O O O O Si Si O O O O Si Si O O O O Si Si O O O O Si Si O O O O Si Si O O O O Si Si O O O O Si Si O O O O Si Si O O O O Si Si O O O O Si Si O O O O Si Si O O O O Si Si O O O O Si Si O O O O Si Si O O O O Si Si O O O O Si Si O O Bi Ir O O O O O O O Bi Bi Ir Ir O O O O O O O Bi Bi Ir Ir O O O O O O O Bi Bi Ir Ir O O O O O O O Bi Bi Ir Ir O O O O O O O Bi Ir Bi Ir O O O O O O O Bi Bi Ir Ir O O O O O O O Bi Bi Ir Ir O O O O O O O Bi Bi Ir Ir O O O O O O O Bi Bi Ir Ir O O O O O O O Bi Ir", "substrate_atoms": 144, "positions_from_the_learned_potential_A": [[-5.68, 0.76, 6.69], [-8.7, 2.74, 7.36], [-9.94, 1.63, 7.74], [-7.6, 3.28, 8.32], [-6.15, 2.75, 8.47], [-7.91, 4.59, 9.14], [-9.23, 1.02, 9.12], [-6.03, 6.36, 9.8], [-7.28, 5.53, 10.35], [-4.84, 0.05, 10.31], [-8.48, 6.47, 10.84], [-5.41, 0.91, 11.55], [-6.8, 4.55, 11.54], [-8.55, 2.74, 12.25], [-4.89, 1.82, 12.77], [-7.33, 3.65, 12.77], [-6.11, 2.74, 13.3], [-7.86, 4.56, 14.0], [-9.24, 0.91, 14.0], [-6.11, 6.39, 14.69], [-7.33, 5.47, 15.22], [-9.77, 0.0, 15.22], [-8.55, 6.39, 15.74], [-5.41, 0.91, 16.44], [-6.8, 4.56, 16.44], [-8.55, 2.74, 17.13], [-4.89, 1.82, 17.66], [-7.33, 3.65, 17.66], [-6.11, 2.74, 18.19], [-7.86, 4.56, 18.88], [-9.24, 0.91, 18.88], [-6.11, 6.39, 19.58], [-7.33, 5.47, 20.1], [-9.77, 0.0, 20.1], [-8.55, 6.39, 20.64], [-5.38, 0.83, 21.41], [-6.77, 4.54, 21.28], [-8.62, 2.71, 21.68], [-5.04, 1.73, 22.71], [-7.45, 3.57, 22.36], [-6.29, 2.69, 23.02], [-8.16, 4.41, 23.55], [-9.02, 1.19, 23.75], [-6.11, 6.06, 23.88], [-7.37, 5.31, 24.61], [-9.61, 0.32, 24.99], [-8.42, 6.48, 25.22], [-6.86, 4.67, 25.99], [-0.8, 0.76, 6.69], [-3.82, 2.74, 7.36], [-5.05, 1.63, 7.74], [-2.72, 3.28, 8.32], [-1.26, 2.75, 8.47], [-3.02, 4.59, 9.14], [-4.34, 1.02, 9.12], [-1.14, 6.36, 9.8], [-2.4, 5.53, 10.35], [-14.62, 0.05, 10.31], [-3.59, 6.47, 10.84], [-0.53, 0.91, 11.55], [-1.92, 4.55, 11.54], [-3.66, 2.74, 12.25], [-0.0, 1.82, 12.77], [-2.44, 3.65, 12.77], [-1.22, 2.74, 13.3], [-2.97, 4.56, 14.0], [-4.36, 0.91, 14.0], [-1.22, 6.39, 14.69], [-2.44, 5.47, 15.22], [-4.89, 0.0, 15.22], [-3.66, 6.39, 15.74], [-0.53, 0.91, 16.44], [-1.92, 4.56, 16.44], [-3.66, 2.74, 17.13], [-0.0, 1.82, 17.66], [-2.44, 3.65, 17.66], [-1.22, 2.74, 18.19], [-2.97, 4.56, 18.88], [-4.36, 0.91, 18.88], [-1.22, 6.39, 19.58], [-2.44, 5.47, 20.1], [-4.89, 0.0, 20.1], [-3.65, 6.4, 20.62], [-0.41, 0.9, 21.4], [-2.02, 4.49, 21.32], [-3.75, 2.62, 22.28], [-14.65, 1.9, 22.6], [-2.52, 3.61, 22.58], [-1.26, 2.75, 23.07], [-2.94, 4.58, 23.8], [-4.79, 0.96, 24.11], [-1.44, 6.78, 24.04], [-2.45, 5.72, 24.82], [-5.29, 6.96, 25.02], [-3.83, 6.31, 25.43], [-1.5, 5.16, 26.0], [-10.57, 0.76, 6.69], [-13.59, 2.74, 7.36], [-0.17, 1.63, 7.74], [-12.49, 3.28, 8.32], [-11.03, 2.75, 8.47], [-12.79, 4.59, 9.14], [-14.11, 1.02, 9.12], [-10.91, 6.36, 9.8], [-12.17, 5.53, 10.35], [-9.73, 0.05, 10.31], [-13.37, 6.47, 10.84], [-10.3, 0.91, 11.55], [-11.69, 4.55, 11.54], [-13.44, 2.74, 12.25], [-9.77, 1.82, 12.77], [-12.21, 3.65, 12.77], [-10.99, 2.74, 13.3], [-12.74, 4.56, 14.0], [-14.13, 0.91, 14.0], [-10.99, 6.39, 14.69], [-12.21, 5.47, 15.22], [0.0, 0.0, 15.22], [-13.44, 6.39, 15.74], [-10.3, 0.91, 16.44], [-11.69, 4.56, 16.44], [-13.44, 2.74, 17.13], [-9.77, 1.82, 17.66], [-12.21, 3.65, 17.66], [-10.99, 2.74, 18.19], [-12.74, 4.56, 18.88], [-14.13, 0.91, 18.88], [-10.99, 6.39, 19.58], [-12.21, 5.47, 20.1], [0.0, 0.0, 20.1], [-13.45, 6.36, 20.64], [-10.34, 0.82, 21.37], [-11.61, 4.5, 21.23], [-13.44, 2.85, 22.13], [-9.74, 1.84, 22.46], [-12.12, 3.68, 22.51], [-10.96, 2.71, 23.05], [-12.41, 4.75, 23.67], [-14.15, 1.15, 23.98], [-10.99, 7.0, 24.3], [-11.94, 5.79, 24.8], [-0.1, 7.24, 24.84], [-13.46, 6.31, 25.23], [-11.15, 5.17, 26.01], [-5.93, 1.24, 39.39], [-1.58, 4.88, 39.12], [-3.41, 4.89, 38.75], [-3.94, 1.24, 38.79], [-1.31, 6.53, 38.34], [-5.8, 3.22, 38.3], [-5.8, 6.55, 38.31], [-1.31, 3.24, 38.34], [-7.21, 1.23, 37.66], [-3.77, 6.75, 37.32], [-3.77, 3.02, 37.32], [-7.28, 3.04, 36.95], [-7.28, 6.73, 36.95], [-0.01, 4.88, 36.18], [-3.71, 4.89, 35.94], [-5.78, 7.02, 35.71], [-1.44, 2.76, 35.67], [-1.44, 7.01, 35.67], [-5.78, 2.75, 35.71], [-3.65, 1.24, 35.25], [-1.85, 4.89, 34.55], [-5.42, 4.89, 34.47], [-5.46, 1.24, 34.45], [-1.84, 1.24, 34.45], [-7.33, 1.24, 33.64], [-0.0, 4.88, 33.18], [-5.18, 2.73, 33.18], [-2.16, 7.03, 33.18], [-2.16, 2.74, 33.18], [-5.17, 7.02, 33.18], [-3.66, 4.88, 32.73], [-14.61, 3.03, 31.88], [-7.4, 6.72, 31.8], [-3.67, 6.72, 31.93], [-3.66, 3.03, 31.94], [-3.66, 1.22, 31.16], [-14.44, 1.28, 30.38], [-2.13, 3.37, 30.7], [-5.19, 6.33, 30.72], [-5.19, 3.39, 30.7], [-2.14, 6.31, 30.74], [-14.65, 4.86, 30.2], [-5.46, 1.31, 29.09], [-1.83, 1.33, 29.03], [-1.85, 4.84, 29.46], [-5.46, 4.86, 29.44], [-3.64, 4.79, 28.75], [-3.63, 1.46, 27.69], [-1.6, 6.38, 28.27], [-5.59, 3.35, 28.17], [-5.64, 6.31, 28.16], [-1.69, 3.36, 28.13], [-7.1, 1.08, 27.57], [-3.67, 3.47, 26.99], [-0.23, 6.37, 27.0], [-13.26, 1.24, 39.39], [-8.9, 4.88, 39.12], [-10.74, 4.89, 38.75], [-11.27, 1.24, 38.79], [-8.64, 6.53, 38.34], [-13.13, 3.22, 38.3], [-13.13, 6.55, 38.31], [-8.64, 3.24, 38.34], [-14.54, 1.23, 37.66], [-11.1, 6.75, 37.32], [-11.1, 3.02, 37.32], [-14.61, 3.04, 36.95], [-14.61, 6.73, 36.95], [-7.34, 4.88, 36.18], [-11.04, 4.89, 35.94], [-13.1, 7.02, 35.71], [-8.77, 2.76, 35.67], [-8.77, 7.01, 35.67], [-13.11, 2.75, 35.71], [-10.98, 1.24, 35.25], [-9.18, 4.89, 34.55], [-12.75, 4.89, 34.47], [-12.79, 1.24, 34.45], [-9.17, 1.24, 34.45], [-0.0, 1.24, 33.64], [-7.33, 4.88, 33.18], [-12.51, 2.73, 33.18], [-9.49, 7.03, 33.18], [-9.49, 2.74, 33.18], [-12.5, 7.02, 33.18], [-10.99, 4.88, 32.73], [-7.4, 3.01, 31.83], [-14.65, 6.71, 31.84], [-10.99, 6.73, 31.9], [-10.99, 3.04, 31.92], [-11.04, 1.24, 31.19], [-7.48, 1.28, 30.31], [-9.5, 3.5, 30.73], [-12.52, 6.37, 30.65], [-12.51, 3.46, 30.72], [-9.46, 6.33, 30.66], [-7.32, 4.84, 30.19], [-12.87, 1.18, 28.98], [-8.99, 1.08, 28.62], [-9.17, 4.84, 29.37], [-12.82, 4.85, 29.4], [-10.99, 4.81, 28.69], [-9.85, 1.07, 26.37], [-8.55, 6.16, 28.11], [-13.02, 3.32, 28.15], [-13.25, 6.31, 28.08], [-9.07, 3.34, 28.07], [-14.64, 0.97, 27.63], [-11.02, 3.35, 26.98], [-6.91, 6.56, 26.8]], "relaxed_positions_A": [[-5.68, 0.76, 6.69], [-8.7, 2.74, 7.36], [-9.94, 1.63, 7.74], [-7.6, 3.28, 8.32], [-6.15, 2.75, 8.47], [-7.91, 4.59, 9.14], [-9.23, 1.02, 9.12], [-6.03, 6.36, 9.8], [-7.28, 5.53, 10.35], [-4.84, 0.05, 10.31], [-8.48, 6.47, 10.84], [-5.41, 0.91, 11.55], [-6.8, 4.55, 11.54], [-8.55, 2.74, 12.25], [-4.89, 1.82, 12.77], [-7.33, 3.65, 12.77], [-6.11, 2.74, 13.3], [-7.86, 4.56, 14.0], [-9.24, 0.91, 14.0], [-6.11, 6.39, 14.69], [-7.33, 5.47, 15.22], [-9.77, 0.0, 15.22], [-8.55, 6.39, 15.74], [-5.41, 0.91, 16.44], [-6.8, 4.56, 16.44], [-8.55, 2.74, 17.13], [-4.89, 1.82, 17.66], [-7.33, 3.65, 17.66], [-6.11, 2.74, 18.19], [-7.86, 4.56, 18.88], [-9.24, 0.91, 18.88], [-6.11, 6.39, 19.58], [-7.33, 5.47, 20.1], [-9.77, 0.0, 20.1], [-8.54, 6.39, 20.63], [-5.38, 0.83, 21.4], [-6.77, 4.53, 21.27], [-8.65, 2.72, 21.65], [-5.05, 1.74, 22.71], [-7.46, 3.57, 22.35], [-6.32, 2.67, 23.01], [-8.17, 4.43, 23.52], [-9.02, 1.24, 23.76], [-6.07, 6.03, 23.86], [-7.36, 5.32, 24.59], [-9.59, 0.32, 24.98], [-8.38, 6.51, 25.17], [-6.89, 4.67, 25.97], [-0.8, 0.76, 6.69], [-3.82, 2.74, 7.36], [-5.05, 1.63, 7.74], [-2.72, 3.28, 8.32], [-1.26, 2.75, 8.47], [-3.02, 4.59, 9.14], [-4.34, 1.02, 9.12], [-1.14, 6.36, 9.8], [-2.4, 5.53, 10.35], [-14.62, 0.05, 10.31], [-3.59, 6.47, 10.84], [-0.53, 0.91, 11.55], [-1.92, 4.55, 11.54], [-3.66, 2.74, 12.25], [0.0, 1.82, 12.77], [-2.44, 3.65, 12.77], [-1.22, 2.74, 13.3], [-2.97, 4.56, 14.0], [-4.36, 0.91, 14.0], [-1.22, 6.39, 14.69], [-2.44, 5.47, 15.22], [-4.89, 0.0, 15.22], [-3.66, 6.39, 15.74], [-0.53, 0.91, 16.44], [-1.92, 4.56, 16.44], [-3.66, 2.74, 17.13], [0.0, 1.82, 17.66], [-2.44, 3.65, 17.66], [-1.22, 2.74, 18.19], [-2.97, 4.56, 18.88], [-4.36, 0.91, 18.88], [-1.22, 6.39, 19.58], [-2.44, 5.47, 20.1], [-4.89, 0.0, 20.1], [-3.65, 6.4, 20.61], [-0.4, 0.92, 21.39], [-2.02, 4.48, 21.31], [-3.78, 2.65, 22.28], [-14.65, 1.91, 22.6], [-2.53, 3.62, 22.58], [-1.29, 2.73, 23.06], [-2.92, 4.6, 23.79], [-4.8, 0.96, 24.11], [-1.41, 6.78, 24.03], [-2.42, 5.72, 24.82], [-5.26, 6.94, 25.0], [-3.78, 6.34, 25.42], [-1.47, 5.13, 26.0], [-10.57, 0.76, 6.69], [-13.59, 2.74, 7.36], [-0.17, 1.63, 7.74], [-12.49, 3.28, 8.32], [-11.03, 2.75, 8.47], [-12.79, 4.59, 9.14], [-14.11, 1.02, 9.12], [-10.91, 6.36, 9.8], [-12.17, 5.53, 10.35], [-9.73, 0.05, 10.31], [-13.37, 6.47, 10.84], [-10.3, 0.91, 11.55], [-11.69, 4.55, 11.54], [-13.44, 2.74, 12.25], [-9.77, 1.82, 12.77], [-12.21, 3.65, 12.77], [-10.99, 2.74, 13.3], [-12.74, 4.56, 14.0], [-14.13, 0.91, 14.0], [-10.99, 6.39, 14.69], [-12.21, 5.47, 15.22], [0.0, 0.0, 15.22], [-13.44, 6.39, 15.74], [-10.3, 0.91, 16.44], [-11.69, 4.56, 16.44], [-13.44, 2.74, 17.13], [-9.77, 1.82, 17.66], [-12.21, 3.65, 17.66], [-10.99, 2.74, 18.19], [-12.74, 4.56, 18.88], [-14.13, 0.91, 18.88], [-10.99, 6.39, 19.58], [-12.21, 5.47, 20.1], [0.0, 0.0, 20.1], [-13.45, 6.36, 20.63], [-10.34, 0.82, 21.37], [-11.62, 4.52, 21.25], [-13.47, 2.9, 22.14], [-9.75, 1.85, 22.46], [-12.13, 3.71, 22.53], [-10.98, 2.71, 23.03], [-12.4, 4.76, 23.71], [-14.14, 1.17, 23.97], [-10.95, 7.01, 24.26], [-11.9, 5.82, 24.81], [-0.07, 7.24, 24.82], [-13.41, 6.39, 25.25], [-11.11, 5.24, 26.04], [-5.95, 1.22, 39.36], [-1.59, 4.87, 39.09], [-3.43, 4.87, 38.72], [-3.95, 1.22, 38.76], [-1.32, 6.51, 38.31], [-5.82, 3.2, 38.27], [-5.81, 6.53, 38.28], [-1.33, 3.22, 38.31], [-7.22, 1.22, 37.63], [-3.78, 6.73, 37.29], [-3.79, 3.0, 37.29], [-7.3, 3.02, 36.92], [-7.29, 6.71, 36.92], [-0.03, 4.87, 36.15], [-3.73, 4.87, 35.91], [-5.79, 7.0, 35.68], [-1.46, 2.74, 35.64], [-1.46, 6.99, 35.64], [-5.79, 2.73, 35.68], [-3.67, 1.22, 35.22], [-1.86, 4.87, 34.52], [-5.44, 4.87, 34.44], [-5.48, 1.22, 34.42], [-1.85, 1.22, 34.42], [-7.35, 1.22, 33.61], [-0.02, 4.87, 33.15], [-5.19, 2.72, 33.15], [-2.17, 7.01, 33.15], [-2.17, 2.72, 33.15], [-5.19, 7.01, 33.15], [-3.68, 4.86, 32.7], [-14.62, 3.0, 31.86], [-7.42, 6.71, 31.77], [-3.68, 6.7, 31.9], [-3.68, 3.01, 31.9], [-3.7, 1.21, 31.11], [-14.43, 1.26, 30.4], [-2.15, 3.36, 30.68], [-5.22, 6.34, 30.69], [-5.21, 3.35, 30.68], [-2.14, 6.31, 30.72], [-14.66, 4.86, 30.17], [-5.46, 1.3, 29.05], [-1.85, 1.33, 29.02], [-1.86, 4.83, 29.45], [-5.48, 4.84, 29.44], [-3.66, 4.79, 28.74], [-3.63, 1.45, 27.7], [-1.65, 6.38, 28.23], [-5.6, 3.33, 28.15], [-5.56, 6.27, 28.09], [-1.7, 3.35, 28.1], [-7.12, 1.05, 27.56], [-3.7, 3.48, 26.99], [-0.23, 6.36, 27.02], [-13.27, 1.22, 39.36], [-8.92, 4.87, 39.09], [-10.76, 4.87, 38.72], [-11.28, 1.22, 38.76], [-8.65, 6.51, 38.31], [-13.14, 3.2, 38.27], [-13.14, 6.53, 38.28], [-8.65, 3.22, 38.31], [-14.55, 1.22, 37.63], [-11.11, 6.73, 37.29], [-11.12, 3.0, 37.29], [-14.62, 3.02, 36.92], [-14.62, 6.71, 36.92], [-7.36, 4.87, 36.15], [-11.05, 4.87, 35.91], [-13.12, 7.0, 35.68], [-8.79, 2.74, 35.64], [-8.79, 6.99, 35.64], [-13.12, 2.73, 35.68], [-11.0, 1.22, 35.22], [-9.19, 4.87, 34.52], [-12.77, 4.87, 34.44], [-12.81, 1.22, 34.42], [-9.18, 1.22, 34.42], [-0.02, 1.22, 33.61], [-7.35, 4.87, 33.15], [-12.52, 2.72, 33.15], [-9.5, 7.01, 33.15], [-9.5, 2.72, 33.15], [-12.52, 7.01, 33.15], [-11.01, 4.86, 32.7], [-7.42, 2.99, 31.81], [-14.66, 6.7, 31.81], [-11.01, 6.71, 31.88], [-11.0, 3.03, 31.9], [-11.05, 1.22, 31.13], [-7.47, 1.25, 30.32], [-9.51, 3.46, 30.71], [-12.55, 6.36, 30.63], [-12.52, 3.43, 30.7], [-9.47, 6.32, 30.64], [-7.34, 4.82, 30.16], [-12.85, 1.15, 29.0], [-9.02, 1.02, 28.61], [-9.17, 4.8, 29.37], [-12.84, 4.82, 29.39], [-11.0, 4.78, 28.68], [-9.86, 1.02, 26.38], [-8.54, 6.17, 28.14], [-13.0, 3.29, 28.12], [-13.23, 6.28, 28.06], [-9.06, 3.34, 28.04], [-14.65, 0.95, 27.68], [-11.01, 3.37, 26.95], [-6.87, 6.56, 26.78]], "largest_force_eV_per_A": 0.048}, "notes_on_the_results": {"warnings": ["The slab of SiO₂ carries a field, by which its levels are put 0.16 eV higher at the interface than in its middle. The values are less sure for that.", "Alone, the slab of SiO₂ has states deep in its gap, as a face that isn't fully reconstructed does. Its bare levels, the dipole and the work may therefore be far from a real surface's, and so may the line-up where the crystals hardly bond.", "The joined cell has rearranged, moving an atom of O in Bi₂Ir₂O₇ by 2.0 Å, and another search could end elsewhere.", "Alone, the slab of SiO₂ has rearranged, moving an atom of O by 2.2 Å. Its bare levels are that slab's, and the work is measured against it."]}, "run_times": ["structure search with the learned potential PET-MAD and D3 (254 atoms): 889 s on 16 vCPUs (AMD EPYC).", "r²SCAN+rVV10 potentials and edges of a bulk crystal in our DFT code (6 atoms): 6 s on 16 vCPUs (AMD EPYC).", "HSE06 band edges of a bulk crystal in our DFT code (6 atoms): 8 s on 16 vCPUs (AMD EPYC).", "r²SCAN+rVV10 relaxation of a slab in our DFT code, 3 runs (110 to 254 atoms): 168 to 1,247 s each on 16 vCPUs (Intel Xeon).", "r²SCAN+rVV10 single point of a slab in our DFT code (254 atoms): 369 s on 60 vCPUs (AMD EPYC).", "r²SCAN+rVV10 single point of a slab in our DFT code, 2 runs (110 to 144 atoms): 146 to 239 s each on 16 vCPUs (Intel Xeon)."]}